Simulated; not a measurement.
{"formula": "Gd4Hf3O12", "space_group": "P-1", "property": "Bader charges", "method": {"name": "r²SCAN, with Bader's analysis of the density", "program": "our DFT code", "known_error": "In our tests on over 100 crystals, our DFT code's and VASP's mean charges of an element differed by 0.01 e in the median, and by about 0.3 e at most, in perchlorates, where our DFT code's match a calculation with all the electrons."}, "notes": ["A Bader charge is not an oxidation state: in a salt it's usually smaller, and in an alloy it also counts how the atoms share the space.", "Our own script averages the atoms' charges, and gives any maximum of the density on a bond between two like atoms of a non-metal or metalloid to those atoms.", "The values leave out spin–orbit coupling.", "The remaining notes are on the crystal's structure and ground state.", "The gap in r²SCAN is typically 20 to 30% too narrow, by our tests.", "r²SCAN can choose the wrong magnetic order, or give one to a crystal that really has none."], "caution": "The crystal's structure or ground state is in some doubt; see the notes after the results.", "structure": {"cell": {"a": 6.396, "b": 6.508, "c": 12.81, "alpha": 99.17, "beta": 99.05, "gamma": 99.33}, "sites": [["Gd", "2i", 0.1164, 0.1319, 0.4005], ["Gd", "2i", 0.1909, 0.3876, 0.6822], ["Gd", "2i", 0.2071, 0.3903, 0.1811], ["Gd", "2i", 0.3561, 0.6975, 0.9493], ["Hf", "2i", 0.107, 0.1411, 0.9046], ["Hf", "2i", 0.3523, 0.669, 0.4485], ["Hf", "2i", 0.4898, 0.9923, 0.7463], ["O", "2i", 0.0612, 0.8363, 0.9618], ["O", "2i", 0.0661, 0.4095, 0.8435], ["O", "2i", 0.0943, 0.817, 0.4622], ["O", "2i", 0.0987, 0.4374, 0.3442], ["O", "2i", 0.1794, 0.0536, 0.7197], ["O", "2i", 0.1885, 0.0293, 0.2036], ["O", "2i", 0.3118, 0.3964, 0.0249], ["O", "2i", 0.3311, 0.4222, 0.533], ["O", "2i", 0.4197, 0.0736, 0.9034], ["O", "2i", 0.4294, 0.7059, 0.2974], ["O", "2i", 0.4275, 0.6852, 0.7784], ["O", "2i", 0.4832, 0.1213, 0.4099]], "relaxed_in": "r²SCAN", "starting_structure": "a guess, made by putting other elements into another crystal's structure, and relaxing or resizing it with learned potentials"}, "values": {"mean_charges_e": {"Gd": 2.15, "Hf": 2.7, "O": -1.39}, "mean_basin_volumes_Å3": {"Gd": 14.3, "Hf": 10.4, "O": 13.9}}, "ground_state": {"method": "r²SCAN", "program": "our DFT code", "energy_above_hull_meV_per_atom": 15, "magnetic_order": "antiferromagnetic", "kind_of_order_is_decided_in_this_method": false}, "notes_on_the_results": {"notes": ["The remaining notes are on the crystal's structure and ground state.", "The crystal lies 15 meV per atom above another structure of this formula, one built by analogy with a form of Y₄Zr₃O₁₂, in space group P-1 too but with its atoms arranged differently.", "The magnetic order is undecided, since the lowest states are too close to rank with confidence."]}, "run_times": {"this_property": ["Our DFT code, r²SCAN single point with Bader charges (38 atoms, 100 k-points, spin-polarised): 6.3 min on 16 vCPUs (AMD EPYC)."]}}